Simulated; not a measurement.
{"material": "R3m InGaZnO₄(11-20) on Cmc2₁ Si₂N₂O(110)", "family": "junctions of semiconductors and insulators", "design": {"substrate": "Si2N2O", "film": "InGaZnO4", "fit": 1}, "method": "One abrupt interface between two stoichiometric slabs in vacuum, at 0 K, with the film strained to the substrate. Indices are on the axes of each space group's standard setting. Each crystal was relaxed beforehand in r²SCAN+rVV10 in VASP. The learned potential PET-MAD ranked its faces and endings, and with D3 chose the arrangement, and but for magnetic metals and some other magnets set the film's thinning and inner displacements and each slab's far face, which DFT holds as they are. r²SCAN+rVV10 in our DFT code (PAW, 480 eV, dipole correction) relaxed up to 6 Å on each side of the interface, and the same atoms of each slab alone, for up to three pairs of endings. The values are those of the pair with the highest work of separation less the cost of its two cuts, which is the potential's less what the bare slabs gain in DFT. Band edges are those of the unstrained bulk crystals in HSE06, plus any spin–orbit shift from r²SCAN in VASP, lined up by the atoms' potentials in each slab's middle, and followed to the interface along any field there.", "check_against_measurements": {"summary": "The valence offsets were compared with published measurements on 103 pairs, whatever face was measured, and the conduction offsets on 40, many of them derived from measured gaps. They were 0.91 and 0.93 eV off (root mean square). Half of the valence offsets were within 0.38 eV, but 19 missed by over 1 eV, and the worst by 3.9 eV. Sorted afterwards, those with a face that is said to be made neutral by a partly filled plane, or with a warning of a field, did no better than predicting no change, and those with a gap of over 6 eV were about 1.2 eV off. The work and the dipole are unchecked. About a fifth of the library was added after this comparison: most of its magnets, ordered alloys and semimetals, every crystal of over 24 atoms, and those with Pr, Nd or a noble gas.", "properties": {"valence offset": {"bar": "missed, with a mean error in a change of 0.92 eV, against a bar of 0.35 and 1.76 for predicting no change", "least_change_taken_as_resolved": "0.95 eV"}, "conduction offset": {"bar": "missed, with a mean error in a change of 0.70 eV, against a bar of 0.35 and 1.42 for predicting no change", "least_change_taken_as_resolved": "0.95 eV"}}}, "known_limit": "Our DFT code often warns that a k-mesh, which is shifted off Γ, lacks the crystal's symmetry. For 107 bulk crystals with that warning, the HSE06 gaps were within 0.1 eV of VASP's. Its effect on the slabs is untested.", "warnings": ["InGaZnO₄ is a small ordered cell, which stands for a crystal whose mixed atoms are usually disordered. Its gap and band edges may differ from a random one's by a few tenths of an eV.", "Nothing tests how far the two crystals would react in time, or whether this interface could be grown. Other faces, endings or oxygen contents can give very different values."], "caution": "Some of these results are doubtful; see the notes after them.", "substrate": {"formula": "Si2N2O", "space_group": "Cmc2_1", "lattice_lengths_A": [8.874, 5.489, 4.849], "face": "(110)", "cells_in_the_ending": 1, "outer_planes_before_relaxing": "SiN, O at 0.6 Å, N at 1.2 Å, Si₂ at 1.6 Å", "on_the_relaxed_bare_face": "each element's outermost atom lies at a depth of 0.0 Å for N, 0.4 Å for Si and 0.5 Å for O", "hse06_gap_eV": 6.65, "r2scan_rvv10_gap_without_spin_orbit_coupling_eV": 5.54, "spin_orbit_coupling_included": false, "bare_ionisation_energy_eV": 7.83, "bare_electron_affinity_eV": 1.17}, "film": {"formula": "InGaZnO4", "space_group": "R3m", "lattice_lengths_A": [3.31, 3.31, 25.721], "face": "(11-20)", "cells_in_the_ending": 1, "outer_planes_before_relaxing": "InGaZnO₄, InGaZnO₄ at 1.7 Å", "on_the_relaxed_bare_face": "each element's outermost atom lies at a depth of 0.0 Å for O, 0.2 Å for In, 0.3 Å for Ga and 0.4 Å for Zn", "note": "The lattice lengths are the unstrained crystal's, and the bare levels the strained film's.", "hse06_gap_eV": 2.99, "r2scan_rvv10_gap_without_spin_orbit_coupling_eV": 1.71, "spin_orbit_coupling_included": true, "bare_ionisation_energy_eV": 7.16, "bare_electron_affinity_eV": 4.17}, "fit": "2 cells of InGaZnO₄(11-20) on 4 of Si₂N₂O(110), with [2-201] along [001], in 101.2 Å² and 314 atoms; the film is strained by +3.3% and −0.4% in the plane and −1.2% along its normal", "values": {"valence_offset_eV": -0.7, "conduction_offset_eV": -4.36, "work_of_separation_J_per_m2": 2.2, "shortest_distance_across_A": 1.63, "interface_dipole_eV": -1.36, "alignment": "staggered (type II), with the lower conduction edge in InGaZnO₄ and the higher valence edge in Si₂N₂O"}, "standard_errors": {}, "definitions": {"valence_offset_eV": "The film's valence edge less the substrate's.", "conduction_offset_eV": "The film's conduction edge less the substrate's.", "work_of_separation_J_per_m2": "The energy to part the interface into two relaxed slabs, with the film still strained.", "shortest_distance_across_A": "The shortest distance between an atom of the substrate and one of the film.", "interface_dipole_eV": "How far joining raises the film's levels against the substrate's, from where a common vacuum level puts them."}, "search": ["the learned potential PET-MAD, with D3's dispersion, relaxed 32 placings, and has a work of separation of 2.21 J/m² for this one", "Si₂N₂O ends, before relaxing and in one cell of its face, in SiN, O at 0.6 Å, N at 1.2 Å, Si₂ at 1.6 Å", "InGaZnO₄ ends, before relaxing and in one cell of its face, in InGaZnO₄, InGaZnO₄ at 1.7 Å"], "other_endings": [], "bonding": "shortest distance across 1.63 Å (O–Si, the film's atom first); contacts within 1.17 times their covalent radii and 0.7 Å of both atoms' shortest: O–Si 4.0 per nm² at 1.63–1.66 Å, Zn–N 1.0 per nm² at 1.86 Å, Ga–N 1.0 per nm² at 1.90 Å, In–N 2.0 per nm² at 2.09–2.11 Å", "structure": {"cell_A": [[-9.698, 0.0, 0.0], [-4.849, -10.435, 0.0], [0.0, 0.0, 50.4]], "symbols": "N Si O N Si Si N O Si N N Si O N Si Si N O Si N N Si O N Si Si N O Si N N Si O N Si Si N O Si N N Si O N Si Si N O Si N N Si O N Si Si N O Si N N Si O N Si Si N O Si N N Si O N Si Si N O Si N N Si O N Si Si N O Si N N Si O N Si Si N O Si N N Si O N Si Si N O Si N N Si O N Si Si N O Si N N Si O N Si Si N O Si N N Si O N Si Si N O Si N N Si O N Si Si N O Si N N Si O N Si Si N O Si N Zn In Ga O O O O Zn In Ga O O O O Zn In Ga O O O O Zn In Ga O O O O Zn In Ga O O O O Zn In Ga O O O O Zn In Ga O O O O Zn In Ga O O O O Zn In Ga O O O O Zn In Ga O O O O Zn In Ga O O O O Zn In Ga O O O O Zn In Ga O O O O Zn In Ga O O O O Zn In Ga O O O O Zn In Ga O O O O Zn In Ga O O O O Zn In Ga O O O O Zn In Ga O O O O Zn In Ga O O O O Zn In Ga O O O O Zn In Ga O O O O", "substrate_atoms": 160, "positions_from_the_learned_potential_A": [[-8.97, -2.96, 7.43], [-7.47, -2.6, 7.85], [-6.88, -1.11, 7.96], [-6.52, -3.76, 8.59], [-4.82, -3.53, 8.83], [-12.12, -10.43, 9.11], [-8.95, -5.03, 9.4], [-9.48, -2.45, 10.06], [-4.85, -0.9, 10.51], [-6.53, -0.51, 10.57], [-8.95, -0.71, 12.05], [-7.28, -0.34, 12.12], [-7.02, -4.04, 12.65], [-6.52, -1.44, 13.21], [-4.85, -1.21, 13.52], [-7.27, -2.89, 13.76], [-8.95, -2.66, 14.08], [-9.44, -0.06, 14.64], [-4.85, -3.76, 15.17], [-6.52, -3.38, 15.24], [-8.95, -3.61, 16.72], [-7.27, -3.23, 16.78], [-7.02, -1.71, 17.32], [-6.52, -4.33, 17.88], [-4.85, -4.1, 18.19], [-7.27, -0.56, 18.43], [-8.95, -0.33, 18.75], [-9.44, -2.95, 19.31], [-4.86, -1.43, 19.84], [-6.52, -1.01, 19.92], [-8.96, -1.17, 21.38], [-7.27, -0.85, 21.48], [-7.08, -4.58, 21.8], [-6.54, -2.03, 22.51], [-4.88, -1.77, 22.82], [-7.28, -3.51, 23.02], [-8.95, -3.18, 23.25], [-9.34, -0.62, 24.06], [-4.88, -4.37, 24.49], [-6.55, -4.17, 24.4], [-4.12, -2.96, 7.43], [-2.62, -2.6, 7.85], [-2.03, -1.11, 7.96], [-11.37, -3.76, 8.59], [-9.67, -3.53, 8.83], [-7.27, -10.43, 9.11], [-4.1, -5.03, 9.4], [-4.63, -2.45, 10.06], [-9.7, -0.9, 10.51], [-1.68, -0.51, 10.57], [-4.1, -0.71, 12.05], [-2.43, -0.34, 12.12], [-2.17, -4.04, 12.65], [-1.68, -1.44, 13.21], [-9.7, -1.21, 13.52], [-2.43, -2.89, 13.76], [-4.1, -2.66, 14.08], [-4.59, -0.06, 14.64], [-9.7, -3.76, 15.17], [-1.68, -3.38, 15.24], [-4.1, -3.61, 16.72], [-2.43, -3.23, 16.78], [-2.17, -1.71, 17.32], [-11.37, -4.33, 17.88], [-9.7, -4.1, 18.19], [-2.43, -0.56, 18.43], [-4.1, -0.33, 18.75], [-4.59, -2.95, 19.31], [-9.7, -1.42, 19.85], [-1.67, -1.03, 19.9], [-4.09, -1.29, 21.36], [-2.44, -0.83, 21.43], [-2.26, -4.52, 21.85], [-1.68, -1.91, 22.53], [-9.69, -1.69, 22.85], [-2.45, -3.39, 23.0], [-4.11, -3.17, 23.46], [-4.66, -0.58, 23.87], [-9.78, -4.2, 24.33], [-11.4, -3.86, 24.43], [-8.97, -8.18, 7.43], [-7.47, -7.81, 7.85], [-6.88, -6.33, 7.96], [-6.52, -8.97, 8.59], [-4.82, -8.75, 8.83], [-7.27, -5.21, 9.11], [-8.95, -10.25, 9.4], [-9.48, -7.67, 10.06], [-4.85, -6.12, 10.51], [-6.53, -5.72, 10.57], [-8.95, -5.93, 12.05], [-7.28, -5.56, 12.12], [-7.02, -9.26, 12.65], [-6.52, -6.66, 13.21], [-4.85, -6.43, 13.52], [-7.27, -8.11, 13.76], [-8.95, -7.88, 14.08], [-9.44, -5.28, 14.64], [-4.85, -8.98, 15.17], [-6.52, -8.59, 15.24], [-8.95, -8.83, 16.72], [-7.27, -8.44, 16.78], [-7.02, -6.93, 17.32], [-6.52, -9.55, 17.88], [-4.85, -9.32, 18.19], [-7.27, -5.78, 18.43], [-8.95, -5.55, 18.75], [-9.44, -8.16, 19.31], [-4.85, -6.66, 19.84], [-6.53, -6.31, 19.89], [-8.93, -6.56, 21.39], [-7.27, -6.15, 21.44], [-7.08, -9.74, 21.94], [-6.5, -7.19, 22.61], [-4.81, -7.0, 22.88], [-7.26, -8.67, 23.17], [-8.9, -8.39, 23.53], [-9.41, -5.76, 23.93], [-4.86, -9.52, 24.57], [-6.53, -9.27, 24.59], [-4.12, -8.18, 7.43], [-12.32, -7.81, 7.85], [-11.73, -6.33, 7.96], [-11.37, -8.97, 8.59], [-9.67, -8.75, 8.83], [-2.42, -5.21, 9.11], [-13.8, -10.25, 9.4], [-4.63, -7.67, 10.06], [-9.7, -6.12, 10.51], [-11.38, -5.72, 10.57], [-4.1, -5.93, 12.05], [-12.13, -5.56, 12.12], [-11.87, -9.26, 12.65], [-11.37, -6.66, 13.21], [-9.7, -6.43, 13.52], [-12.12, -8.11, 13.76], [-4.1, -7.88, 14.08], [-4.59, -5.28, 14.64], [-9.7, -8.98, 15.17], [-11.37, -8.59, 15.24], [-13.8, -8.83, 16.72], [-12.12, -8.44, 16.78], [-11.87, -6.93, 17.32], [-11.37, -9.55, 17.88], [-9.7, -9.32, 18.19], [-12.12, -5.78, 18.43], [-4.1, -5.55, 18.75], [-4.59, -8.16, 19.31], [-9.7, -6.66, 19.85], [-11.37, -6.27, 19.9], [-4.09, -6.53, 21.37], [-12.13, -6.09, 21.44], [-11.84, -9.81, 22.1], [-11.37, -7.16, 22.55], [-9.69, -7.0, 22.88], [-12.07, -8.61, 23.2], [-4.07, -8.43, 23.49], [-4.44, -5.84, 23.94], [-9.69, -9.56, 24.55], [-11.25, -8.94, 24.63], [-5.96, -5.26, 42.6], [-10.91, -7.83, 42.72], [-9.2, -5.23, 42.7], [-8.72, -7.03, 42.84], [-7.59, -4.33, 42.9], [-11.01, -5.75, 42.97], [-4.21, -4.62, 42.87], [-4.9, -8.28, 41.33], [-2.8, -5.39, 41.35], [-10.43, -2.44, 41.26], [-9.64, -4.14, 41.18], [-8.63, -1.54, 41.35], [-9.81, -8.52, 41.03], [-12.69, -7.54, 41.34], [-6.11, -5.7, 39.59], [-11.35, -8.06, 39.6], [-9.28, -5.05, 39.59], [-8.38, -6.72, 39.61], [-7.41, -4.18, 39.65], [-11.09, -5.88, 39.63], [-4.24, -5.02, 39.62], [-4.87, -8.31, 37.99], [-2.81, -5.43, 37.99], [-10.49, -2.43, 37.99], [-9.68, -4.15, 37.99], [-8.65, -1.63, 37.99], [-9.89, -8.45, 37.99], [-12.7, -7.61, 37.99], [-6.09, -5.7, 36.35], [-11.29, -8.04, 36.35], [-9.28, -5.04, 36.35], [-8.46, -6.76, 36.35], [-7.44, -4.24, 36.35], [-11.1, -5.84, 36.35], [-4.22, -5.0, 36.35], [-4.87, -8.31, 34.72], [-2.81, -5.43, 34.72], [-10.49, -2.43, 34.72], [-9.68, -4.15, 34.72], [-8.65, -1.63, 34.72], [-9.89, -8.45, 34.72], [-12.7, -7.61, 34.72], [-6.09, -5.7, 33.08], [-11.29, -8.04, 33.08], [-9.28, -5.04, 33.08], [-8.46, -6.76, 33.08], [-7.44, -4.24, 33.08], [-11.1, -5.84, 33.08], [-4.22, -5.0, 33.08], [-4.87, -8.31, 31.44], [-2.81, -5.43, 31.44], [-10.49, -2.43, 31.44], [-9.68, -4.15, 31.44], [-8.65, -1.63, 31.44], [-9.89, -8.45, 31.44], [-12.7, -7.61, 31.44], [-6.11, -5.74, 29.79], [-11.27, -8.03, 29.83], [-9.28, -5.08, 29.89], [-8.46, -6.76, 29.82], [-7.42, -4.24, 29.82], [-11.14, -5.88, 29.8], [-4.25, -4.97, 29.78], [-4.98, -8.3, 28.15], [-2.97, -5.53, 28.22], [-10.54, -2.41, 28.23], [-9.69, -4.15, 28.34], [-8.75, -1.69, 28.22], [-9.89, -8.35, 28.15], [-12.83, -7.67, 28.23], [-7.41, -5.39, 25.52], [-11.54, -8.21, 26.6], [-9.8, -5.33, 26.93], [-8.4, -6.49, 26.66], [-9.12, -4.03, 25.8], [-11.42, -6.04, 26.61], [-4.36, -4.24, 26.02], [-8.39, -0.04, 42.6], [-3.64, -2.61, 42.72], [-1.93, -0.01, 42.7], [-1.45, -1.81, 42.84], [-5.17, -9.54, 42.9], [-3.74, -0.53, 42.97], [-11.48, -9.84, 42.87], [-7.33, -3.06, 41.33], [-5.23, -0.18, 41.35], [-8.01, -7.66, 41.26], [-7.22, -9.36, 41.18], [-6.21, -6.76, 41.35], [-2.54, -3.3, 41.03], [-5.42, -2.32, 41.34], [-8.53, -0.48, 39.59], [-4.08, -2.84, 39.6], [-6.85, -10.27, 39.59], [-1.1, -1.51, 39.61], [-4.99, -9.4, 39.65], [-3.82, -0.67, 39.63], [-11.51, -10.24, 39.62], [-7.3, -3.1, 37.99], [-5.23, -0.21, 37.99], [-8.07, -7.65, 37.99], [-7.25, -9.37, 37.99], [-6.23, -6.85, 37.99], [-2.61, -3.23, 37.99], [-5.43, -2.39, 37.99], [-8.51, -0.49, 36.35], [-4.02, -2.82, 36.35], [-6.85, -10.26, 36.35], [-1.19, -1.54, 36.35], [-5.02, -9.46, 36.35], [-3.82, -0.63, 36.35], [-11.49, -10.22, 36.35], [-7.3, -3.1, 34.72], [-5.23, -0.21, 34.72], [-8.07, -7.65, 34.72], [-7.25, -9.37, 34.72], [-6.23, -6.85, 34.72], [-2.61, -3.23, 34.72], [-5.43, -2.39, 34.72], [-8.51, -0.49, 33.08], [-4.02, -2.82, 33.08], [-6.85, -10.26, 33.08], [-1.19, -1.54, 33.08], [-5.02, -9.46, 33.08], [-3.82, -0.63, 33.08], [-11.49, -10.22, 33.08], [-7.3, -3.1, 31.44], [-5.23, -0.21, 31.44], [-8.07, -7.65, 31.44], [-7.25, -9.37, 31.44], [-6.23, -6.85, 31.44], [-2.61, -3.23, 31.44], [-5.43, -2.39, 31.44], [-8.49, -0.42, 29.9], [-4.01, -2.78, 29.76], [-6.85, -10.23, 29.76], [-1.26, -1.55, 29.83], [-5.04, -9.47, 29.77], [-3.79, -0.56, 29.73], [-11.49, -10.2, 29.87], [-7.18, -2.84, 28.53], [-5.18, -0.14, 28.16], [-7.99, -7.58, 28.13], [-7.15, -9.33, 28.01], [-6.21, -6.85, 28.21], [-2.54, -3.39, 28.11], [-5.43, -2.26, 28.27], [-8.45, -0.51, 26.81], [-2.75, -3.0, 26.03], [-7.13, -10.02, 26.24], [-1.65, -1.33, 26.68], [-4.5, -9.4, 26.17], [-8.97, -9.85, 26.02], [-11.59, -10.29, 26.93]], "relaxed_positions_A": [[-8.97, -2.96, 7.43], [-7.47, -2.6, 7.85], [-6.88, -1.11, 7.96], [-6.52, -3.76, 8.59], [-4.82, -3.53, 8.83], [-12.12, -10.43, 9.11], [-8.95, -5.03, 9.4], [-9.48, -2.45, 10.06], [-4.85, -0.9, 10.51], [-6.53, -0.51, 10.57], [-8.95, -0.71, 12.05], [-7.28, -0.34, 12.12], [-7.02, -4.04, 12.65], [-6.52, -1.44, 13.21], [-4.85, -1.21, 13.52], [-7.27, -2.89, 13.76], [-8.95, -2.66, 14.08], [-9.44, -0.06, 14.64], [-4.85, -3.76, 15.17], [-6.52, -3.38, 15.24], [-8.95, -3.61, 16.72], [-7.27, -3.23, 16.78], [-7.02, -1.71, 17.32], [-6.52, -4.33, 17.88], [-4.85, -4.1, 18.19], [-7.27, -0.56, 18.43], [-8.95, -0.33, 18.75], [-9.44, -2.95, 19.31], [-4.86, -1.43, 19.83], [-6.53, -1.02, 19.92], [-8.96, -1.17, 21.39], [-7.27, -0.85, 21.47], [-7.07, -4.58, 21.83], [-6.54, -2.02, 22.53], [-4.88, -1.77, 22.83], [-7.28, -3.49, 23.03], [-8.95, -3.17, 23.27], [-9.33, -0.62, 24.1], [-4.88, -4.38, 24.51], [-6.55, -4.14, 24.43], [-4.12, -2.96, 7.43], [-2.62, -2.6, 7.85], [-2.03, -1.11, 7.96], [-11.37, -3.76, 8.59], [-9.67, -3.53, 8.83], [-7.27, -10.43, 9.11], [-4.1, -5.03, 9.4], [-4.63, -2.45, 10.06], [-9.7, -0.9, 10.51], [-1.68, -0.51, 10.57], [-4.1, -0.71, 12.05], [-2.43, -0.34, 12.12], [-2.17, -4.04, 12.65], [-1.68, -1.44, 13.21], [-9.7, -1.21, 13.52], [-2.43, -2.89, 13.76], [-4.1, -2.66, 14.08], [-4.59, -0.06, 14.64], [-9.7, -3.76, 15.17], [-1.68, -3.38, 15.24], [-4.1, -3.61, 16.72], [-2.43, -3.23, 16.78], [-2.17, -1.71, 17.32], [-11.37, -4.33, 17.88], [-9.7, -4.1, 18.19], [-2.43, -0.56, 18.43], [-4.1, -0.33, 18.75], [-4.59, -2.95, 19.31], [-9.7, -1.42, 19.85], [-1.67, -1.03, 19.91], [-4.09, -1.3, 21.37], [-2.44, -0.83, 21.44], [-2.26, -4.51, 21.85], [-1.68, -1.9, 22.55], [-9.69, -1.69, 22.86], [-2.45, -3.39, 23.01], [-4.11, -3.17, 23.49], [-4.63, -0.59, 23.89], [-9.78, -4.2, 24.33], [-11.4, -3.87, 24.44], [-8.97, -8.18, 7.43], [-7.47, -7.81, 7.85], [-6.88, -6.33, 7.96], [-6.52, -8.97, 8.59], [-4.82, -8.75, 8.83], [-7.27, -5.21, 9.11], [-8.95, -10.25, 9.4], [-9.48, -7.67, 10.06], [-4.85, -6.12, 10.51], [-6.53, -5.72, 10.57], [-8.95, -5.93, 12.05], [-7.28, -5.56, 12.12], [-7.02, -9.26, 12.65], [-6.52, -6.66, 13.21], [-4.85, -6.43, 13.52], [-7.27, -8.11, 13.76], [-8.95, -7.88, 14.08], [-9.44, -5.28, 14.64], [-4.85, -8.98, 15.17], [-6.52, -8.59, 15.24], [-8.95, -8.83, 16.72], [-7.27, -8.44, 16.78], [-7.02, -6.93, 17.32], [-6.52, -9.55, 17.88], [-4.85, -9.32, 18.19], [-7.27, -5.78, 18.43], [-8.95, -5.55, 18.75], [-9.44, -8.16, 19.31], [-4.85, -6.66, 19.84], [-6.53, -6.31, 19.9], [-8.94, -6.55, 21.39], [-7.27, -6.14, 21.44], [-7.09, -9.73, 21.94], [-6.52, -7.19, 22.62], [-4.82, -6.99, 22.87], [-7.28, -8.66, 23.16], [-8.92, -8.39, 23.54], [-9.4, -5.76, 23.95], [-4.86, -9.5, 24.56], [-6.54, -9.26, 24.59], [-4.12, -8.18, 7.43], [-12.32, -7.81, 7.85], [-11.73, -6.33, 7.96], [-11.37, -8.97, 8.59], [-9.67, -8.75, 8.83], [-2.42, -5.21, 9.11], [-13.8, -10.25, 9.4], [-4.63, -7.67, 10.06], [-9.7, -6.12, 10.51], [-11.38, -5.72, 10.57], [-4.1, -5.93, 12.05], [-12.13, -5.56, 12.12], [-11.87, -9.26, 12.65], [-11.37, -6.66, 13.21], [-9.7, -6.43, 13.52], [-12.12, -8.11, 13.76], [-4.1, -7.88, 14.08], [-4.59, -5.28, 14.64], [-9.7, -8.98, 15.17], [-11.37, -8.59, 15.24], [-13.8, -8.83, 16.72], [-12.12, -8.44, 16.78], [-11.87, -6.93, 17.32], [-11.37, -9.55, 17.88], [-9.7, -9.32, 18.19], [-12.12, -5.78, 18.43], [-4.1, -5.55, 18.75], [-4.59, -8.16, 19.31], [-9.7, -6.66, 19.85], [-11.37, -6.27, 19.9], [-4.1, -6.52, 21.38], [-12.13, -6.08, 21.44], [-11.83, -9.8, 22.08], [-11.38, -7.15, 22.56], [-9.69, -6.99, 22.89], [-12.08, -8.61, 23.19], [-4.08, -8.43, 23.48], [-4.46, -5.86, 23.97], [-9.71, -9.57, 24.55], [-11.28, -8.98, 24.63], [-5.98, -5.25, 42.56], [-10.92, -7.82, 42.69], [-9.22, -5.23, 42.66], [-8.73, -7.02, 42.81], [-7.61, -4.32, 42.86], [-11.02, -5.74, 42.94], [-4.22, -4.62, 42.83], [-4.92, -8.27, 41.29], [-2.82, -5.39, 41.31], [-10.45, -2.44, 41.22], [-9.65, -4.14, 41.14], [-8.65, -1.54, 41.32], [-9.83, -8.51, 40.99], [-12.71, -7.54, 41.31], [-6.12, -5.69, 39.56], [-11.37, -8.05, 39.56], [-9.29, -5.05, 39.55], [-8.39, -6.72, 39.58], [-7.43, -4.18, 39.61], [-11.1, -5.88, 39.6], [-4.25, -5.02, 39.59], [-4.89, -8.31, 37.95], [-2.82, -5.42, 37.95], [-10.5, -2.42, 37.95], [-9.69, -4.15, 37.95], [-8.67, -1.63, 37.95], [-9.9, -8.45, 37.95], [-12.71, -7.6, 37.95], [-6.1, -5.7, 36.32], [-11.3, -8.03, 36.32], [-9.29, -5.03, 36.32], [-8.48, -6.76, 36.32], [-7.45, -4.23, 36.32], [-11.11, -5.84, 36.32], [-4.23, -4.99, 36.32], [-4.89, -8.31, 34.68], [-2.82, -5.42, 34.68], [-10.5, -2.42, 34.68], [-9.69, -4.15, 34.68], [-8.67, -1.63, 34.68], [-9.9, -8.45, 34.68], [-12.71, -7.6, 34.68], [-6.1, -5.7, 33.04], [-11.3, -8.03, 33.04], [-9.29, -5.03, 33.04], [-8.48, -6.76, 33.04], [-7.45, -4.23, 33.04], [-11.11, -5.84, 33.05], [-4.23, -4.99, 33.04], [-4.89, -8.31, 31.41], [-2.82, -5.42, 31.41], [-10.5, -2.42, 31.41], [-9.69, -4.15, 31.41], [-8.67, -1.63, 31.41], [-9.9, -8.45, 31.41], [-12.71, -7.6, 31.41], [-6.12, -5.73, 29.75], [-11.3, -8.03, 29.78], [-9.31, -5.08, 29.85], [-8.48, -6.75, 29.8], [-7.44, -4.23, 29.79], [-11.17, -5.87, 29.77], [-4.27, -4.96, 29.76], [-4.99, -8.33, 28.09], [-3.02, -5.51, 28.16], [-10.56, -2.41, 28.19], [-9.72, -4.15, 28.32], [-8.78, -1.69, 28.16], [-9.91, -8.35, 28.14], [-12.86, -7.66, 28.21], [-7.43, -5.36, 25.53], [-11.59, -8.23, 26.57], [-9.83, -5.33, 26.91], [-8.41, -6.48, 26.67], [-9.12, -4.03, 25.81], [-11.44, -6.05, 26.59], [-4.34, -4.29, 26.04], [-8.4, -0.04, 42.56], [-3.65, -2.61, 42.69], [-1.94, -0.01, 42.66], [-1.46, -1.8, 42.81], [-5.18, -9.54, 42.86], [-3.75, -0.52, 42.94], [-11.49, -9.84, 42.83], [-7.34, -3.06, 41.29], [-5.24, -0.17, 41.31], [-8.02, -7.66, 41.22], [-7.23, -9.36, 41.14], [-6.22, -6.76, 41.32], [-2.55, -3.29, 40.99], [-5.43, -2.32, 41.31], [-8.55, -0.48, 39.56], [-4.09, -2.84, 39.56], [-6.87, -10.27, 39.55], [-1.12, -1.5, 39.58], [-5.0, -9.39, 39.61], [-3.83, -0.66, 39.6], [-11.52, -10.24, 39.59], [-7.31, -3.09, 37.95], [-5.24, -0.21, 37.95], [-8.08, -7.64, 37.95], [-7.27, -9.37, 37.95], [-6.24, -6.84, 37.95], [-2.63, -3.23, 37.95], [-5.44, -2.39, 37.95], [-8.52, -0.48, 36.32], [-4.03, -2.81, 36.32], [-6.87, -10.25, 36.32], [-1.2, -1.54, 36.32], [-5.03, -9.45, 36.32], [-3.84, -0.62, 36.32], [-11.5, -10.21, 36.32], [-7.31, -3.09, 34.68], [-5.24, -0.21, 34.68], [-8.08, -7.64, 34.68], [-7.27, -9.37, 34.68], [-6.24, -6.84, 34.68], [-2.63, -3.23, 34.68], [-5.44, -2.39, 34.68], [-8.52, -0.48, 33.04], [-4.03, -2.81, 33.04], [-6.87, -10.25, 33.04], [-1.2, -1.54, 33.04], [-5.03, -9.45, 33.04], [-3.84, -0.62, 33.05], [-11.5, -10.21, 33.04], [-7.31, -3.09, 31.41], [-5.24, -0.21, 31.41], [-8.08, -7.64, 31.41], [-7.27, -9.37, 31.41], [-6.24, -6.84, 31.41], [-2.63, -3.23, 31.41], [-5.44, -2.39, 31.41], [-8.49, -0.42, 29.83], [-4.03, -2.78, 29.71], [-6.86, -10.23, 29.72], [-1.26, -1.55, 29.8], [-5.05, -9.48, 29.74], [-3.8, -0.56, 29.71], [-11.5, -10.2, 29.85], [-7.21, -2.84, 28.48], [-5.19, -0.14, 28.12], [-8.01, -7.58, 28.12], [-7.17, -9.34, 28.0], [-6.22, -6.88, 28.2], [-2.56, -3.38, 28.09], [-5.44, -2.26, 28.23], [-8.46, -0.58, 26.66], [-2.78, -2.98, 26.0], [-7.15, -10.02, 26.22], [-1.67, -1.32, 26.67], [-4.48, -9.38, 26.16], [-9.0, -9.85, 26.03], [-11.66, -10.29, 26.98]], "largest_force_eV_per_A": 0.056}, "notes_on_the_results": {"warnings": ["The joined cell has rearranged, moving an atom of O in InGaZnO₄ by 1.8 Å, and another search could end elsewhere.", "The crystals have begun to react or mix, and the values include that. These atoms have lost at least half of their shortest bonds to their own crystal, and are bonded to the other: 1 O of InGaZnO₄ (from In to Si)."]}, "run_times": ["structure search with the learned potential PET-MAD and D3 (314 atoms): 1,040 s on 16 vCPUs (Intel Xeon).", "r²SCAN+rVV10 potentials and edges of a bulk crystal in our DFT code, 2 runs (7 to 10 atoms): 7 to 12 s each on 16 vCPUs (AMD EPYC).", "HSE06 band edges of a bulk crystal in our DFT code, 2 runs (7 to 10 atoms): 7 to 10 s each on 16 vCPUs (AMD EPYC).", "r²SCAN+rVV10 relaxation of a slab in our DFT code, 3 runs (154 to 314 atoms): 71 to 2,276 s each on 16 vCPUs (AMD EPYC, Intel Xeon).", "r²SCAN+rVV10 single point of a slab in our DFT code (314 atoms): 258 s on 60 vCPUs (Intel Xeon).", "r²SCAN+rVV10 single point of a slab in our DFT code, 2 runs (154 to 160 atoms): 45 to 201 s each on 16 vCPUs (AMD EPYC, Intel Xeon)."]}